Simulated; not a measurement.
{"capacitor": "A film of polar (Pca2₁) Hf₀.₅Zr₀.₅O₂ (111), 6 cation planes thick, at the polar bulk's lattice, between Ir(111) electrodes, polarised upwards, with one O vacancy just under cation plane 3 (by its place in the cubic fluorite), on a site that is threefold in the bulk", "model": "It's a periodic stack at 0 K, which starts as one domain with abrupt, coherent interfaces, though the search may move their outermost anions. One slab of the electrode joins the film's top to the next image's bottom, which shorts the capacitor. The cell's area is 45.3 Å², each plane has 4 of the film's cations, and the electrodes are strained onto it. The alloy is one ordered arrangement, with the same composition in every layer, so its gap can differ from a random alloy's. Unless a change is named, the film starts stoichiometric, with each face ending in a whole plane of O, one for each outermost cation. Its polar axis is at about 55° to its normal. Polarisation is counted from the cubic fluorite's, with every O kept between its two planes of cations.", "method": "Plane-wave PAW DFT in VASP 6.6.1 at 520 eV, with 4 irreducible k-points, Gaussian smearing of 0.15 eV and no spin. For each face the learned potential PET-MAD proposed structures, from a basin-hopping search of the registry and the outermost atoms' places, at one orientation of the electrode. Where it found several low ones, they were ranked by three DFT steps each, in a film of 4 cation planes whose middle was held as in the bulk. The whole stack's atoms and its third cell vector were then relaxed in r²SCAN+rVV10, with PET-MAD proposing the steps. Every other method is a single point on that structure. In that relaxed stack PET-MAD tried 2 anions to take. After three DFT steps its best starts had -0.48 eV (where the defect left its sort of site), 0.00 eV and 0.19 eV (from the unrelaxed site) over the one that was relaxed in r²SCAN+rVV10, as a neutral cell. The defect repeats every 45 Å² (2.2×10¹⁴ cm⁻²), with its nearest image 7.1 Å away. A defect can trade electrons with the electrodes, and a charged one is then a sheet of charge, which can cost more than a dilute one would. The O goes to O₂ at 0 K, with no zero-point energy or correction of the molecule's binding. Where atoms took each other's sites, the defect is given where it ended. The emptied site is carried with the cation planes beside it. The bands' shifts are those of the electrostatic potential at the cations. A barrier is the distance from the Fermi level to the film's band edge, extrapolated to its outermost cations along the straight line of the electrostatic potential at its middle's atoms, whose slope is the field. In a polar (001) fluorite that line is fitted with a tail from each face, which falls to 31% a plane, so its field is the one that the middle would have without the faces' distortions. r²SCAN+rVV10's edges are those of a crystal that repeats the film's middle, on a Γ-centred mesh and without spin–orbit coupling. A layer's offset is null where it lacks a fifth or more of the bulk's anions.", "known_errors": "These energies have no measured values to be checked against. Faces of nearly the same energy can have very different barriers, and the search can miss a lower one. Between HfO₂, Hf₀.₅Zr₀.₅O₂ and ZrO₂ on one electrode, beyond the usual shift between those films, 30% of the barriers differed by over 0.25 eV (14% of their mean), and the worst by 2.5 eV, which can reverse the change on switching. So such a difference may come from the face that was found, and not from the film or electrode.", "numerical_checks": "The relaxation took 9 DFT points, and left a largest force of 0.029 eV/Å. A single point with spin ended with no moment over 0.05 µB.", "doubts": ["Some of these results are doubtful; see the notes after them."], "the_film's_bulk": {"lattice": "stress-free", "atoms_in_its_cell": 12, "that_cell's_r²SCAN+rVV10_edges_A": [5.245, 5.035, 5.057], "angles_deg": [90.0, 90.0, 90.0], "gaps_eV": {"r²SCAN+rVV10": 4.59, "PBEsol": 4.03, "LDA": 3.97, "RPBE": 4.14, "TASK": 5.33, "HSE06": 5.75}, "the_polar_phase's_r²SCAN+rVV10_polarisation_across_the_film_uC_per_cm2": 31.9, "its_PBEsol_optical_permittivity": 5.31}, "the_electrodes": {"crystal": "fcc Ir", "face": "Ir(111)", "r²SCAN+rVV10_bulk_a_b_c_A": [3.847, 3.847, 3.847], "principal_strains_to_fit_the_film_percent": [1.8, -0.8], "atomic_planes": 5, "atoms_in_its_first_plane": {"Ir": 7}}, "energy_to_make_it_eV": {"r²SCAN+rVV10": 5.96, "PBEsol": 5.46, "LDA": 6.08, "RPBE": 4.59, "the_methods_agree_in_sign": "yes", "PBEsol_on_a_finer_k-mesh": 5.47}, "without_the_defect": {"outcome": "It stays polar, with 106% of the bulk's polarisation across its middle.", "r²SCAN+rVV10_barriers_at_the_bottom_and_top_eV": {"for_electrons": [2.14, 2.28], "for_holes": [2.43, 2.29]}, "r²SCAN+rVV10_upward_field_MV_per_cm": 1.0}, "r²SCAN+rVV10_surroundings": {"the_emptied_site": {"height_above_the_bottom_cation_plane_A": 5.15, "its_nearest_atoms_before_A": "Hf 2.03; Zr 2.13; Hf 2.15; O 2.53; O 2.71; O 2.75; O 2.79; O 2.79", "and_after_A": "O 2.11; Hf 2.18; Hf 2.29; O 2.37; Zr 2.46; O 2.61; O 2.65; O 2.68"}, "electrons_that_the_electrode's_own_atoms_gain_at_the_bottom_and_top_by_Bader": [0.57, 0.19], "cation_planes_from_the_bottom": {"height_A": [0.0, 3.02, 6.11, 9.07, 12.01, 14.93], "cations'_offset_above_their_layer's_anions_A": [-0.08, -0.05, 0.21, 0.23, 0.23, 0.31], "that_offset_in_the_bulk_A": [0.17, 0.17, 0.17, 0.17, 0.17, 0.17], "states_at_the_Fermi_level_per_eV_and_cation": [0.066, 0.0033, 0.00031, 0.00024, 0.0039, 0.069], "cations'_mean_Bader_charge_e": [2.57, 2.66, 2.64, 2.67, 2.67, 2.52], "that_offset_without_the_defect_A": [0.13, 0.18, 0.18, 0.18, 0.17, 0.24], "the_defect's_shift_of_the_bands_against_the_Fermi_level_eV": [-0.24, -0.52, -0.95, -0.63, -0.38, -0.12]}}, "r²SCAN+rVV10_structure": {"formula": "O47Hf12Zr12Ir35", "cell_A": [[-3.486, 6.227, 0.0], [-7.27, 0.0, 0.0], [-3.08, -1.388, 29.325]], "only_these_atoms_are_printed": "those within 4.5 Å of the defect", "the_emptied_site_x_y_z_A": [-8.07, 5.97, 5.15], "atoms_x_y_z_A": "O -9.00 5.49 0.87; O -2.01 3.34 2.39; O -3.37 0.11 2.51; Zr -8.78 5.42 2.86; Hf -3.58 2.11 2.94; Zr -7.29 2.31 3.08; Hf -5.11 5.55 3.20; O -5.52 1.23 3.22; O -7.35 4.37 3.97; O -1.68 1.39 4.02; O -3.12 5.18 4.13; O -4.04 2.55 4.94; O -6.82 2.26 5.31; O -5.34 5.38 5.35; Zr -3.46 4.30 6.00; Hf -6.95 4.17 6.00; O -8.95 3.37 6.01; Zr -1.40 1.24 6.10; Hf -5.19 1.47 6.33; O -6.82 0.09 6.60; O -3.31 0.80 6.84; O -5.24 3.41 6.99; O -7.62 4.69 7.82; O -3.06 4.32 8.21; O -5.34 1.32 8.40; Hf -7.04 0.10 8.90; Zr -3.54 0.14 9.03"}, "notes_on_the_results": {"doubts": ["The polar offset reversed at cation plane 1, so the energy includes that change in the film itself.", "Atoms of the film over 6 Å from the defect moved by up to 0.3 Å, so the energy includes a change in the film itself."]}, "run_times": ["r²SCAN+rVV10 relaxation of the film's bulk crystal in VASP (12 atoms): 830 s on 32 vCPUs (AMD EPYC).", "r²SCAN+rVV10, PBEsol, LDA, RPBE, TASK band edges of the film's bulk crystal in VASP (12 atoms): 117 s on 32 vCPUs (AMD EPYC).", "HSE06 band edges of the film's bulk crystal in VASP (12 atoms): 3,415 s on 32 vCPUs (AMD EPYC).", "r²SCAN+rVV10 Berry phases and PBEsol optical permittivity of the film's bulk crystal in VASP (12 atoms): 938 s on 32 vCPUs (AMD EPYC).", "r²SCAN+rVV10 relaxation of an electrode's bulk crystal in VASP (4 atoms): 359 s on 16 vCPUs (AMD EPYC).", "r²SCAN+rVV10 relaxation and single points of a molecule in VASP (2 atoms): 313 s on 16 vCPUs (AMD EPYC).", "search for an interface's structure with the learned potential PET-MAD, 2 runs (71 atoms): 267 to 488 s each on 32 vCPUs (AMD EPYC, Intel Xeon).", "first relaxation of a capacitor with the learned potential PET-MAD, 5 runs (83 to 107 atoms): 11 to 18 s each on 8 vCPUs (AMD EPYC, Intel Xeon).", "r²SCAN+rVV10 relaxation of a capacitor in VASP, with steps from PET-MAD, 11 runs (83 to 107 atoms): 1,301 to 3,492 s each on 32 vCPUs (AMD EPYC, Intel Xeon).", "search for a defect's site with the learned potential PET-MAD (107 atoms): 87 s on 32 vCPUs (Intel Xeon).", "r²SCAN+rVV10 single point of a capacitor in VASP, with Bader charges by critic2, 2 runs (106 to 107 atoms): 907 to 960 s each on 32 vCPUs (AMD EPYC).", "PBEsol, LDA, RPBE single points of a capacitor in VASP, 2 runs (106 to 107 atoms): 667 to 1,046 s each on 32 vCPUs (AMD EPYC).", "PBEsol single point of a capacitor in VASP, 2 runs (106 to 107 atoms): 824 to 1,062 s each on 32 vCPUs (AMD EPYC).", "r²SCAN+rVV10 single point of a capacitor with spin in VASP, 2 runs (106 to 107 atoms): 1,402 to 2,180 s each on 32 vCPUs (AMD EPYC, Intel Xeon).", "TASK single point of a capacitor in VASP (107 atoms): 919 s on 32 vCPUs (AMD EPYC).", "r²SCAN+rVV10 band edges and Berry phase of a crystal that repeats the film's middle in VASP (12 atoms): 64 s on 32 vCPUs (Intel Xeon)."]}